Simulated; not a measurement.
{"property": "ideal shear strength", "host": "CrSi2", "host_structure": "C40", "load": "shear on (1 1 -2 1) along [1 -1 0 0]", "series": ["Ideal strengths of C40 CrSi2", "The ideal strength of C40 crystals in shear on (1 1 -2 1) along [1 -1 0 0]"], "definition": "The crystal's (1 1 -2 1) planes, whose normal is z, are sheared evenly towards [1 -1 0 0], which is x, with its atoms and the other five stresses relaxed. The ideal strength is the first peak of the true stress against the engineering strain, along a path that keeps the cell's periodicity and the symmetry that the load leaves. It is an upper bound for a crystal with no defects, and real ones usually fail far below it.", "method": "r²SCAN, PBEsol and RPBE each relaxed the crystal and followed its own path, in VASP 6.6.1 (a patched build), in a cell of 9 atoms with 1,152 k-points and Gaussian smearing of 0.1 eV. All values are from plane waves to 600 eV and the PAW datasets Cr_sv_GW and Si. Stresses were corrected for the basis's Pulay stress. An optimiser of ours relaxed whatever the load's symmetry leaves free, until what was left should change the stress by about 1% or 0.02 GPa, though a point, even the peak, can be some 6% high where the crystal is about to give way. The highest point was then nudged, within that symmetry, and relaxed again more tightly. A fall of under 2% or 0.03 GPa isn't counted as a peak. The peak is the highest calculated point, so its strain can be off by half a step, and its stress can be about 2% low. HSE06 is a single point at r²SCAN's peak, on 36 k-points. Its stress is the slope of its energy along that path, with r²SCAN's change to the finer mesh added, so it only estimates its own peak. The runs had no spin, and at the highest stress a start from parallel moments found no lower state. r²SCAN's path was tested near its highest stress, and further back if it was unstable there. The test took the phonons by finite displacements (Phonopy), at Γ alone, and long waves in every direction from the elastic constants under that stress. It misses instabilities at other wavevectors, and any that has healed by that strain. Wavevectors are in the conventional cell's reciprocal vectors. Gaps are those on the k-mesh. There is no spin–orbit coupling, zero-point motion or temperature.", "known_errors": "On the cases calculated so far, the main method missed its check against published measurements, most of them taken from abstracts or at second hand: a crystal's lowest limit in shear differed from the stress at an indenter's first pop-in by 38% (1.9 GPa) at the median of 22 crystals, and was the higher in 12, and the order was right in 83% of the pairs whose measurements differ by over 30%. In a sample of cases, a finer k-mesh with less smearing moved most peaks by under 1%, but several metals' by up to 7%. Where a curve pauses, the mesh can also decide whether that pause counts as the first peak, and so change the value severalfold. Single points in a second code, our DFT code, on the same structures gave most peak stresses within 2%, and all over 1 GPa within 6%. Where PBEsol's peak was estimated in the same way as HSE06's, as a test, it missed that functional's own by 1% at the median, but by over 10% in a few cases.", "peak_stress_GPa": {"r2SCAN": 26.0, "PBEsol": 24.4, "RPBE": 21.9, "HSE06": 26.8}, "agreement": "The methods span 4.9 GPa, or 20% of their mean size.", "strain_at_the_peak_percent": {"r2SCAN": 21.0, "PBEsol": 21.0, "RPBE": 21.0}, "how_the_path_ends": {"r2SCAN, PBEsol and RPBE": "The stress passes through a smooth peak."}, "earlier_instability": "In r²SCAN no tested phonon or long wave is clearly unstable at a strain of 21.0%, where the stress is 100% of its highest.", "peak_stress_over_modulus_under_this_load_r2SCAN": 0.139, "unstrained_crystal": {"space_group": "P6_222 (180)", "conventional_cell_to_which_the_indices_refer": {"r2SCAN": {"a_ang": 4.366, "c_ang": 6.313, "gamma": 120.0}, "PBEsol": {"a_ang": 4.369, "c_ang": 6.318, "gamma": 120.0}, "RPBE": {"a_ang": 4.428, "c_ang": 6.392, "gamma": 120.0}}, "modulus_under_this_load_from_the_elastic_constants_r2SCAN_GPa": 188, "the_same_from_a_parabola_through_the_path's_first_three_points_r2SCAN_GPa": 188, "structure_r2SCAN": {"cell_ang": [[3.781, 0.713, 2.063], [-3.781, 0.713, 2.063], [0.0, -5.967, 2.063]], "atoms_ang": ["Cr 1.890 -2.627 2.063", "Cr -1.890 -0.638 1.375", "Cr 0.000 -4.259 3.782", "Si -0.628 -2.628 2.060", "Si -0.628 0.077 3.442", "Si -2.525 -4.259 3.782", "Si 0.628 -1.912 4.129", "Si 0.628 -0.639 1.372", "Si 2.525 -4.259 3.782"]}}, "path_r2SCAN": {"columns": ["strain_percent", "stress_GPa", "energy_meV_per_atom", "volume_change_percent", "strain_along_z_percent", "the_Cr–Si_bond_that_stretches_most_ang", "gap_eV"], "rows": ["0.0 | 0.0 | 0.0 | 0.0 | 0.0 | 2.518 | 0.57", "1.4 | 2.62 | 1.3 | 0.0 | 0.0 | 2.538 | 0.57", "3.5 | 6.49 | 8.3 | 0.1 | 0.1 | 2.569 | 0.56", "7.0 | 12.5 | 32.4 | 0.4 | 0.6 | 2.631 | 0.52", "10.5 | 17.8 | 70.9 | 1.0 | 1.3 | 2.702 | 0.46", "14.0 | 21.9 | 121.0 | 1.7 | 2.2 | 2.786 | 0.38", "17.5 | 24.7 | 179.3 | 2.7 | 3.4 | 2.883 | 0.3", "21.0 | 26.0 | 242.1 | 3.9 | 4.7 | 2.992 | 0.12", "24.5 | 25.6 | 304.8 | 5.3 | 6.2 | 3.119 | 0.0", "28.0 | 21.2 | 357.8 | 7.5 | 8.4 | 3.285 | 0.0"]}, "tests_of_stability_r2SCAN": {"columns": ["strain_percent", "lowest_phonon", "stiffness_of_the_softest_long_wave_GPa"], "rows": ["21.0 | 5.37 THz at Γ | 18.6"]}, "path_PBEsol_strain_percent_and_stress_GPa": "0.0 0.0; 1.4 2.48; 3.5 6.15; 7.0 11.9; 10.5 16.8; 14.0 20.6; 17.5 23.2; 21.0 24.4; 24.5 23.7", "path_RPBE_strain_percent_and_stress_GPa": "0.0 0.0; 1.4 2.26; 3.5 5.6; 7.0 10.8; 10.5 15.3; 14.0 18.7; 17.5 21.0; 21.0 21.9; 22.8 21.8; 24.5 20.7", "at_the_highest_stress_r2SCAN": {"space_group": "P1 (1)", "stresses_xx_yy_zz_yz_xz_xy_GPa_tension_positive": [0.01, 0.02, 0.02, 0.02, 26.0, -0.01], "bonds_in_the_cell_with_their_lengths_unstrained_and_here_ang": ["1 Cr–Si: 2.52 to 2.99", "1 Cr–Si: 2.52 to 2.98", "1 Cr–Si: 2.52 to 2.95", "1 Cr–Si: 2.52 to 2.93", "1 Cr–Si: 2.52 to 2.91", "1 Cr–Si: 2.52 to 2.88", "1 Si–Si: 2.52 to 2.71", "25 more sets", "1 Cr–Si: 2.52 to 2.39", "2 Cr–Si: 2.52 to 2.38", "1 Cr–Si: 2.52 to 2.36"], "new_neighbours_ang": ["1 Si–Si: 2.75", "1 Si–Si: 2.81"], "structure": {"cell_ang": [[4.232, 0.768, 2.16], [-3.359, 0.768, 2.16], [0.409, -5.835, 2.16]], "atoms_ang": ["Cr 2.297 -2.510 2.149", "Cr -1.606 -0.587 1.437", "Cr 0.797 -4.113 3.973", "Si -0.197 -2.529 2.256", "Si 0.186 0.202 3.689", "Si -1.708 -4.066 3.968", "Si 1.435 -1.790 4.284", "Si 0.891 -0.605 1.375", "Si 3.233 -4.115 3.867"]}}, "gaps_there_on_HSE06's_mesh_eV": {"HSE06": 0.88, "r2SCAN": 0.28}, "run_times": ["r²SCAN relaxation of the crystal, in VASP (9 atoms): 373 s on 32 vCPUs (AMD EPYC).", "r²SCAN relaxations along the path, in VASP, 5 runs (9 atoms): 1,018 to 2,266 s each on 32 vCPUs (AMD EPYC, Intel Xeon).", "r²SCAN single point at the peak, and a trial of moments, in VASP (9 atoms): 1,193 s on 32 vCPUs (Intel Xeon).", "HSE06 single point at the peak, in VASP (9 atoms): 2,011 s on 32 vCPUs (AMD EPYC).", "r²SCAN single point at the peak, in VASP (9 atoms): 44 s on 32 vCPUs (AMD EPYC).", "r²SCAN phonons and stiffness of the unstrained crystal, in VASP (36 atoms): 6,210 s on 32 vCPUs (AMD EPYC).", "r²SCAN phonons and stiffness of the strained crystal, in VASP (9 atoms): 8,100 s on 32 vCPUs (AMD EPYC).", "PBEsol relaxation of the crystal, in VASP (9 atoms): 60 s on 32 vCPUs (AMD EPYC).", "PBEsol relaxations along the path, in VASP, 2 runs (9 atoms): 948 to 1,396 s each on 32 vCPUs (AMD EPYC).", "RPBE relaxation of the crystal, in VASP (9 atoms): 73 s on 32 vCPUs (AMD EPYC).", "RPBE relaxations along the path, in VASP, 2 runs (9 atoms): 1,154 to 1,223 s each on 32 vCPUs (AMD EPYC, Intel Xeon)."]}